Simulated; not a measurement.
{"material": "P6₃/mmc Mo₂GaC(0001) on P-3m1 CaMg₂Sb₂(0001)", "family": "metals on semiconductors and insulators", "design": {"substrate": "CaMg2Sb2", "film": "Mo2GaC", "fit": 1}, "method": "One abrupt interface between two stoichiometric slabs in vacuum, at 0 K, with the film strained to the substrate. Indices are on the axes of each space group's standard setting. Each crystal was relaxed beforehand in r²SCAN+rVV10 in VASP. The learned potential PET-MAD ranked its faces and endings, and with D3 chose the arrangement, and but for magnetic metals and some other magnets set the film's thinning and inner displacements and each slab's far face, which DFT holds as they are. r²SCAN+rVV10 in our DFT code (PAW, 480 eV, dipole correction) relaxed up to 6 Å on each side of the interface, and the same atoms of each slab alone, for up to three pairs of endings. The values are those of the pair with the highest work of separation less the cost of its two cuts, which is the potential's less what the bare slabs gain in DFT. Band edges are those of the unstrained bulk crystals in HSE06, plus any spin–orbit shift from r²SCAN in VASP, lined up by the atoms' potentials in each slab's middle, and followed to the interface along any field there.", "check_against_measurements": {"summary": "The barriers were compared with published measurements on 249 pairs, whatever face was measured and with a pair's two barriers related by its measured gap, and were 0.45 eV off for electrons and 0.53 for holes (root mean square), with the largest misses on wide gaps. Their differences between two substrates under one metal beat predicting none, though for electrons only narrowly without the gaps of over 5 eV, but those between two metals on one substrate didn't: they were 0.44 eV off against 0.38, though 70% of those measured at 0.2 eV or more had the right sign. The works were compared with those of 62 pairs, mostly from liquid drops on ceramics or glass and then raised by 28% (the median by which the solid metals' calculated surface energies exceed their liquids' measured surface tensions), and were 0.76 J/m² too high on average, most of all on nitrides, SiC and diamond, and their differences were worse than predicting none (1.04 against 0.54 J/m²). The dipole is unchecked. Where two metals' barriers were calculated to differ by 0.65 eV or more, the measured difference was typically a third of that, so a ranking of metals is the calculation's, and may not hold in real contacts. The 25 electron barriers that were calculated at 0.6 eV or less, with 1.5 eV or more for holes, were 0.5 eV too low on average. About a fifth of the library was added after this comparison: most of its magnets, ordered alloys and semimetals, every crystal of over 24 atoms, and those with Pr, Nd or a noble gas. Eleven electron barriers with those metals, seven of them Cr's, were then 0.77 eV off, or 0.43 without Cr on BN, which was 2.2 eV too low. Three more were stopped unfinished.", "properties": {"electron barrier": {"bar": "missed, with an error in a change of substrate of 0.63 eV, against a bar of 0.40 and 1.31 for predicting no change", "least_change_taken_as_resolved": "0.65 eV"}, "hole barrier": {"bar": "missed, with an error in a change of substrate of 0.80 eV, against a bar of 0.40 and 1.71 for predicting no change", "least_change_taken_as_resolved": "0.8 eV"}}, "failed": {"a barrier's change between two metals on one substrate": "an error of 0.44 eV, against a bar of 0.40 and 0.38 for predicting no change", "work of separation": "an error in a change of 1.04 J/m², against a bar of 0.45 and 0.54 for predicting no change"}}, "known_limit": "Against measurements of liquid metals on crystals with a gap, this method's works of separation did worse than predicting no change. They are those of ideal, clean faces, and can be many times the measured ones, above all on diamond, SiC and nitrides.", "warnings": ["Nothing tests how far the two crystals would react in time, or whether this interface could be grown. Other faces, endings or oxygen contents can give very different values."], "substrate": {"formula": "CaMg2Sb2", "space_group": "P-3m1", "lattice_lengths_A": [4.652, 4.652, 7.538], "face": "(0001)", "cells_in_the_ending": 1, "outer_planes_before_relaxing": "Mg, Sb at 0.9 Å, Ca at 2.8 Å", "on_the_relaxed_bare_face": "each element's outermost atom lies at a depth of 0.0 Å for Mg, 0.6 Å for Sb and 2.6 Å for Ca", "hse06_gap_eV": 1.17, "r2scan_rvv10_gap_without_spin_orbit_coupling_eV": 1.15, "spin_orbit_coupling_included": true, "bare_ionisation_energy_eV": 3.88, "bare_electron_affinity_eV": 2.71}, "film": {"formula": "Mo2GaC", "space_group": "P6_3/mmc", "lattice_lengths_A": [3.046, 3.046, 13.104], "face": "(0001)", "cells_in_the_ending": 1, "outer_planes_before_relaxing": "Mo, C at 1.2 Å, Mo at 2.3 Å", "on_the_relaxed_bare_face": "each element's outermost atom lies at a depth of 0.0 Å for Mo, 1.1 Å for C and 4.4 Å for Ga", "note": "The lattice lengths are the unstrained crystal's, and the bare levels the strained film's.", "bare_work_function_eV": 4.75}, "fit": "7 cells of Mo₂GaC(0001) on 3 of CaMg₂Sb₂(0001), with [1-540] along [1-100], in 56.2 Å² and 101 atoms; the film is strained by +0.0% and +0.0% in the plane and +0.0% along its normal", "values": {"electron_barrier_eV": 0.2, "hole_barrier_eV": 0.97, "work_of_separation_J_per_m2": 2.3, "shortest_distance_across_A": 2.7, "interface_dipole_eV": 1.85}, "standard_errors": {}, "definitions": {"electron_barrier_eV": "The substrate's conduction edge less the Fermi level.", "hole_barrier_eV": "The Fermi level less the substrate's valence edge.", "work_of_separation_J_per_m2": "The energy to part the interface into two relaxed slabs, with the film still strained.", "shortest_distance_across_A": "The shortest distance between an atom of the substrate and one of the film.", "interface_dipole_eV": "How far joining raises the film's levels against the substrate's, from where a common vacuum level puts them."}, "search": ["the learned potential PET-MAD, with D3's dispersion, relaxed 32 placings of 2 pairs of endings, and has a work of separation of 2.72 J/m² for this one", "CaMg₂Sb₂ ends, before relaxing and in one cell of its face, in Mg, Sb at 0.9 Å, Ca at 2.8 Å", "Mo₂GaC ends, before relaxing and in one cell of its face, in Mo, C at 1.2 Å, Mo at 2.3 Å"], "other_endings": [], "bonding": "shortest distance across 2.70 Å (Mo–Mg, the film's atom first); contacts within 1.17 times their covalent radii and 0.7 Å of both atoms' shortest: Mo–Mg 16.0 per nm² at 2.70–3.04 Å, Mo–Sb 10.7 per nm² at 2.90–3.00 Å", "structure": {"cell_A": [[0.0, 8.057, 0.0], [-6.978, -4.029, 0.0], [0.0, 0.0, 48.0]], "symbols": "Mg Sb Ca Sb Mg Mg Sb Ca Sb Mg Mg Sb Ca Sb Mg Mg Sb Ca Sb Mg Mg Sb Ca Sb Mg Mg Sb Ca Sb Mg Mg Sb Ca Sb Mg Mg Sb Ca Sb Mg Mg Sb Ca Sb Mg Ga Mo C Mo Ga Mo C Mo Ga Mo C Mo Ga Mo C Mo Ga Mo C Mo Ga Mo C Mo Ga Mo C Mo Ga Mo C Mo Ga Mo C Mo Ga Mo C Mo Ga Mo C Mo Ga Mo C Mo Ga Mo C Mo Ga Mo C Mo", "substrate_atoms": 45, "positions_from_the_learned_potential_A": [[-2.33, 1.35, 7.39], [-4.65, 2.69, 7.98], [-4.65, 0.0, 9.94], [-2.33, 1.34, 11.77], [-4.65, 2.69, 12.69], [-2.33, 1.34, 14.67], [-4.65, 2.69, 15.6], [-4.65, 0.0, 17.45], [-2.33, 1.34, 19.3], [-4.65, 2.69, 20.23], [-2.33, 1.34, 22.21], [-4.66, 2.68, 23.16], [-4.54, -0.1, 24.96], [-2.33, 1.34, 27.17], [-4.9, 2.41, 27.43], [-4.65, -2.68, 7.39], [-0.0, 2.69, 7.98], [-6.97, 4.03, 9.94], [-4.65, -2.69, 11.77], [0.0, 2.69, 12.69], [-4.65, -2.69, 14.67], [0.0, 2.69, 15.6], [0.0, 0.0, 17.45], [-4.65, -2.69, 19.3], [0.0, 2.69, 20.23], [-4.65, -2.69, 22.21], [-0.0, 2.69, 23.16], [-6.96, -3.88, 24.95], [-4.65, -2.68, 27.37], [-0.12, 3.03, 27.43], [-0.0, 5.38, 7.39], [-2.33, -1.34, 7.98], [-2.32, 4.03, 9.94], [-6.98, 1.34, 11.77], [-2.33, 6.71, 12.69], [-6.98, 1.34, 14.67], [-2.33, 6.71, 15.6], [-2.33, 4.03, 17.45], [-6.98, 1.34, 19.3], [-2.33, 6.71, 20.23], [-6.98, 1.34, 22.21], [-2.32, 6.71, 23.16], [-2.46, 3.96, 24.95], [-0.0, 5.37, 26.16], [-1.97, 6.64, 27.43], [-0.34, 3.64, 40.61], [-2.0, 3.07, 38.53], [-1.67, 4.79, 37.36], [-0.34, 3.64, 36.18], [-2.0, 3.06, 34.08], [-0.33, 3.69, 31.95], [-1.63, 4.79, 30.68], [-2.01, 3.01, 29.65], [-2.33, 1.34, 40.61], [-3.99, 0.76, 38.53], [-3.66, 2.49, 37.36], [-2.33, 1.34, 36.18], [-3.99, 0.76, 34.08], [-2.33, 1.34, 31.99], [-3.69, 2.49, 30.81], [-3.93, 0.79, 29.64], [-6.32, -3.27, 40.61], [-1.0, 0.19, 38.53], [-0.67, 1.91, 37.36], [-6.32, -3.27, 36.18], [-1.0, 0.18, 34.08], [-6.38, -3.3, 32.01], [-0.66, 1.94, 30.81], [-1.05, 0.23, 29.64], [-4.32, -0.96, 40.61], [-5.98, -1.54, 38.53], [-5.66, 0.19, 37.36], [-4.32, -0.96, 36.18], [-5.99, -1.54, 34.08], [-4.33, -0.89, 32.01], [-5.67, 0.23, 30.67], [-5.91, -1.6, 29.75], [-1.33, 6.52, 40.61], [-2.99, 5.94, 38.53], [-2.66, -0.39, 37.36], [-1.33, 6.52, 36.18], [-3.0, 5.94, 34.08], [-1.29, 6.49, 31.95], [-2.65, -0.41, 30.81], [-3.09, 5.91, 29.75], [-5.32, 1.91, 40.61], [-0.0, 5.37, 38.53], [-6.65, 3.07, 37.36], [-5.32, 1.91, 36.18], [-0.01, 5.36, 34.08], [-5.37, 1.9, 31.94], [-6.68, 3.04, 30.67], [-0.0, 5.37, 29.44], [-3.33, 4.21, 40.61], [-4.99, 3.64, 38.53], [-4.66, 5.37, 37.36], [-3.33, 4.22, 36.18], [-4.99, 3.64, 34.08], [-3.27, 4.18, 32.01], [-4.66, -2.69, 31.04], [-4.97, 3.74, 29.75]], "relaxed_positions_A": [[-2.33, 1.35, 7.39], [-4.65, 2.69, 7.98], [-4.65, 0.0, 9.94], [-2.33, 1.34, 11.77], [-4.65, 2.69, 12.69], [-2.33, 1.34, 14.67], [-4.65, 2.69, 15.6], [-4.65, 0.0, 17.45], [-2.33, 1.34, 19.3], [-4.65, 2.69, 20.23], [-2.33, 1.34, 22.21], [-4.65, 2.68, 23.13], [-4.49, -0.09, 24.99], [-2.33, 1.34, 27.34], [-5.04, 2.32, 27.6], [-4.65, -2.68, 7.39], [-0.0, 2.69, 7.98], [-6.97, 4.03, 9.94], [-4.65, -2.69, 11.77], [0.0, 2.69, 12.69], [-4.65, -2.69, 14.67], [0.0, 2.69, 15.6], [0.0, 0.0, 17.45], [-4.65, -2.69, 19.3], [0.0, 2.69, 20.23], [-4.65, -2.69, 22.21], [0.0, 2.69, 23.13], [-6.97, -3.84, 24.99], [-4.66, -2.69, 27.54], [-0.13, 3.2, 27.6], [-0.0, 5.38, 7.39], [-2.33, -1.34, 7.98], [-2.32, 4.03, 9.94], [-6.98, 1.34, 11.77], [-2.33, 6.71, 12.69], [-6.98, 1.34, 14.67], [-2.33, 6.71, 15.6], [-2.33, 4.03, 17.45], [-6.98, 1.34, 19.3], [-2.33, 6.71, 20.23], [-6.98, 1.34, 22.21], [-2.32, 6.71, 23.13], [-2.49, 3.94, 24.99], [-0.0, 5.37, 25.98], [-1.82, 6.57, 27.59], [-0.34, 3.63, 40.78], [-2.0, 3.06, 38.7], [-1.67, 4.79, 37.53], [-0.34, 3.64, 36.35], [-2.0, 3.06, 34.25], [-0.33, 3.68, 32.14], [-1.64, 4.78, 30.92], [-1.99, 3.0, 29.81], [-2.33, 1.33, 40.78], [-3.99, 0.76, 38.7], [-3.66, 2.48, 37.53], [-2.33, 1.33, 36.35], [-4.0, 0.75, 34.25], [-2.33, 1.35, 32.17], [-3.67, 2.46, 30.97], [-3.94, 0.77, 29.81], [-6.32, -3.27, 40.78], [-1.0, 0.18, 38.7], [-0.67, 1.91, 37.53], [-6.32, -3.27, 36.35], [-1.01, 0.18, 34.25], [-6.36, -3.27, 32.18], [-0.67, 1.95, 30.98], [-1.04, 0.22, 29.81], [-4.33, -0.97, 40.78], [-5.99, -1.54, 38.7], [-5.66, 0.18, 37.53], [-4.33, -0.97, 36.35], [-5.99, -1.55, 34.25], [-4.31, -0.92, 32.17], [-5.65, 0.21, 30.91], [-5.92, -1.58, 29.9], [-1.34, 6.51, 40.78], [-3.0, 5.94, 38.7], [-2.67, -0.39, 37.53], [-1.34, 6.51, 36.35], [-3.0, 5.93, 34.25], [-1.29, 6.51, 32.13], [-2.62, -0.4, 30.97], [-3.06, 5.91, 29.9], [-5.32, 1.91, 40.78], [-0.01, 5.36, 38.7], [-6.65, 3.06, 37.53], [-5.32, 1.91, 36.35], [-0.01, 5.36, 34.25], [-5.34, 1.91, 32.13], [-6.67, 3.05, 30.91], [-0.01, 5.36, 29.71], [-3.33, 4.21, 40.78], [-4.99, 3.64, 38.7], [-4.66, 5.36, 37.53], [-3.33, 4.21, 36.35], [-4.99, 3.63, 34.25], [-3.29, 4.18, 32.18], [-4.66, -2.68, 31.14], [-4.97, 3.71, 29.91]], "largest_force_eV_per_A": 0.063}, "run_times": ["structure search with the learned potential PET-MAD and D3 (101 atoms): 132 s on 16 vCPUs (AMD EPYC).", "r²SCAN+rVV10 potentials and edges of a bulk crystal in our DFT code (5 atoms): 6 s on 16 vCPUs (Intel Xeon).", "HSE06 band edges of a bulk crystal in our DFT code (5 atoms): 7 s on 16 vCPUs (AMD EPYC).", "r²SCAN+rVV10 relaxation of a slab in our DFT code, 3 runs (45 to 101 atoms): 20 to 306 s each on 16 vCPUs (AMD EPYC, Intel Xeon).", "r²SCAN+rVV10 single point of a slab in our DFT code, 3 runs (45 to 101 atoms): 56 to 345 s each on 16 vCPUs (AMD EPYC)."]}